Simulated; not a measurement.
{"formula": "Sc3VO7", "space_group": "C222_1", "property": "infrared spectrum", "method": {"name": "r²SCAN, from the harmonic vibrations at Γ and the Born charges", "program": "dft", "known_error": "In our tests of r²SCAN on 200 measured infrared and Raman lines of 41 crystals, half of the frequencies were within 1.6% and nine in ten within 7%, soft ones worst, but no intensity was compared with a measurement."}, "notes": ["By symmetry, the optical modes are 14A, seen in Raman spectra alone; and 18B1 + 15B2 + 16B3, seen in both Raman and infrared spectra.", "Only a few kinds of bond are examined in naming a mode's motion, so it may also stretch others.", "The lines are at their harmonic, transverse frequencies, and a negative one is imaginary. Stability away from Γ wasn't calculated. Intensities are areas, averaged over directions and for a mole of the formula as it's written. A relative one has the largest as 100, and is null where symmetry forbids the line. Brackets give the direction of the field that is absorbed. Only the main shares of the kinetic energy are given.", "The remaining notes are on the crystal's structure and ground state.", "The gap in r²SCAN is typically 20 to 30% too narrow, by our tests."], "caution": "Some of these results are doubtful; see the notes after them.", "structure": {"cell": {"a": 7.125, "b": 9.779, "c": 6.895}, "sites": [["Sc", "4a", 0.0582, 0, 0], ["Sc", "8c", 0.2294, 0.2712, 0.7621], ["V", "4a", 0.5133, 0, 0], ["O", "4b", 0, 0.1265, 0.25], ["O", "4b", 0, 0.5685, 0.25], ["O", "4b", 0, 0.8539, 0.25], ["O", "8c", 0.1711, 0.3713, 0.0558], ["O", "8c", 0.2049, 0.3735, 0.4761]], "relaxed_in": "r²SCAN", "starting_structure": "a guess, made by putting other elements into a known structure and scaling its cell"}, "values": {"infrared_active_lines": 49, "strongest_line_cm-1": null, "as_calculated_for_the_unstable_structure": {"strongest_line_cm-1": 232, "its_intensity_km_per_mol": 2018, "total_intensity_km_per_mol": 17609, "highest_polar_longitudinal_frequency_cm-1": 906, "lines": [{"frequency_cm-1": -145, "symmetry": "B1 (∥ c)", "relative_intensity": 98, "raman_active": true, "kinetic_energy": "V 81%", "motion": "stretches V–O"}, {"frequency_cm-1": 108, "symmetry": "B1 (∥ c)", "relative_intensity": 7, "raman_active": true, "kinetic_energy": "Sc 77%, O 21%"}, {"frequency_cm-1": 127, "symmetry": "B2 (∥ b)", "relative_intensity": 6, "raman_active": true, "kinetic_energy": "Sc 62%, O 21%, V 18%"}, {"frequency_cm-1": 136, "symmetry": "B1 (∥ c)", "relative_intensity": 3, "raman_active": true, "kinetic_energy": "O 92%"}, {"frequency_cm-1": 162, "symmetry": "B2 (∥ b)", "relative_intensity": 18, "raman_active": true, "kinetic_energy": "O 76%"}, {"frequency_cm-1": 164, "symmetry": "A", "relative_intensity": null, "raman_active": true, "kinetic_energy": "Sc 61%, O 33%"}, {"frequency_cm-1": 167, "symmetry": "B3 (∥ a)", "relative_intensity": 7, "raman_active": true, "kinetic_energy": "Sc 74%, V 17%"}, {"frequency_cm-1": 181, "symmetry": "B1 (∥ c)", "relative_intensity": 0, "raman_active": true, "kinetic_energy": "Sc 91%"}, {"frequency_cm-1": 193, "symmetry": "A", "relative_intensity": null, "raman_active": true, "kinetic_energy": "Sc 51%, V 28%, O 21%"}, {"frequency_cm-1": 211, "symmetry": "B1 (∥ c)", "relative_intensity": 3, "raman_active": true, "kinetic_energy": "O 80%, Sc 17%"}, {"frequency_cm-1": 221, "symmetry": "B3 (∥ a)", "relative_intensity": 2, "raman_active": true, "kinetic_energy": "Sc 62%, O 30%"}, {"frequency_cm-1": 227, "symmetry": "B1 (∥ c)", "relative_intensity": 0, "raman_active": true, "kinetic_energy": "Sc 38%, O 32%, V 30%"}, {"frequency_cm-1": 232, "symmetry": "B2 (∥ b)", "relative_intensity": 100, "raman_active": true, "kinetic_energy": "O 52%, Sc 45%"}, {"frequency_cm-1": 232, "symmetry": "A", "relative_intensity": null, "raman_active": true, "kinetic_energy": "Sc 71%, O 28%"}, {"frequency_cm-1": 242, "symmetry": "B1 (∥ c)", "relative_intensity": 0, "raman_active": true, "kinetic_energy": "Sc 50%, V 29%, O 21%"}, {"frequency_cm-1": 247, "symmetry": "B3 (∥ a)", "relative_intensity": 21, "raman_active": true, "kinetic_energy": "O 62%, Sc 37%"}, {"frequency_cm-1": 250, "symmetry": "B1 (∥ c)", "relative_intensity": 0, "raman_active": true, "kinetic_energy": "Sc 82%, O 17%"}, {"frequency_cm-1": 259, "symmetry": "A", "relative_intensity": null, "raman_active": true, "kinetic_energy": "O 51%, Sc 49%"}, {"frequency_cm-1": 259, "symmetry": "B3 (∥ a)", "relative_intensity": 27, "raman_active": true, "kinetic_energy": "O 64%, Sc 35%"}, {"frequency_cm-1": 260, "symmetry": "B2 (∥ b)", "relative_intensity": 0, "raman_active": true, "kinetic_energy": "O 62%, Sc 35%"}, {"frequency_cm-1": 278, "symmetry": "B1 (∥ c)", "relative_intensity": 17, "raman_active": true, "kinetic_energy": "O 83%, Sc 17%"}, {"frequency_cm-1": 281, "symmetry": "A", "relative_intensity": null, "raman_active": true, "kinetic_energy": "O 55%, Sc 37%"}, {"frequency_cm-1": 289, "symmetry": "B3 (∥ a)", "relative_intensity": 22, "raman_active": true, "kinetic_energy": "O 71%, Sc 27%"}, {"frequency_cm-1": 291, "symmetry": "B1 (∥ c)", "relative_intensity": 98, "raman_active": true, "kinetic_energy": "O 56%, Sc 40%"}, {"frequency_cm-1": 294, "symmetry": "B2 (∥ b)", "relative_intensity": 6, "raman_active": true, "kinetic_energy": "Sc 70%, O 29%"}, {"frequency_cm-1": 312, "symmetry": "B2 (∥ b)", "relative_intensity": 8, "raman_active": true, "kinetic_energy": "O 45%, Sc 39%, V 16%"}, {"frequency_cm-1": 315, "symmetry": "A", "relative_intensity": null, "raman_active": true, "kinetic_energy": "O 55%, Sc 43%"}, {"frequency_cm-1": 321, "symmetry": "B3 (∥ a)", "relative_intensity": 25, "raman_active": true, "kinetic_energy": "O 58%, Sc 39%"}, {"frequency_cm-1": 330, "symmetry": "B2 (∥ b)", "relative_intensity": 0, "raman_active": true, "kinetic_energy": "Sc 45%, O 42%"}, {"frequency_cm-1": 331, "symmetry": "B3 (∥ a)", "relative_intensity": 5, "raman_active": true, "kinetic_energy": "O 99%"}, {"frequency_cm-1": 334, "symmetry": "B1 (∥ c)", "relative_intensity": 16, "raman_active": true, "kinetic_energy": "O 88%"}, {"frequency_cm-1": 338, "symmetry": "A", "relative_intensity": null, "raman_active": true, "kinetic_energy": "O 90%"}, {"frequency_cm-1": 343, "symmetry": "B2 (∥ b)", "relative_intensity": 79, "raman_active": true, "kinetic_energy": "O 65%, Sc 28%"}, {"frequency_cm-1": 362, "symmetry": "B3 (∥ a)", "relative_intensity": 57, "raman_active": true, "kinetic_energy": "O 87%"}, {"frequency_cm-1": 366, "symmetry": "A", "relative_intensity": null, "raman_active": true, "kinetic_energy": "Sc 60%, O 39%"}, {"frequency_cm-1": 384, "symmetry": "B3 (∥ a)", "relative_intensity": 33, "raman_active": true, "kinetic_energy": "O 61%, Sc 23%, V 15%"}, {"frequency_cm-1": 386, "symmetry": "B1 (∥ c)", "relative_intensity": 1, "raman_active": true, "kinetic_energy": "O 98%"}, {"frequency_cm-1": 396, "symmetry": "B2 (∥ b)", "relative_intensity": 4, "raman_active": true, "kinetic_energy": "O 73%, Sc 16%"}, {"frequency_cm-1": 407, "symmetry": "A", "relative_intensity": null, "raman_active": true, "kinetic_energy": "O 50%, V 42%"}, {"frequency_cm-1": 414, "symmetry": "B1 (∥ c)", "relative_intensity": 15, "raman_active": true, "kinetic_energy": "O 79%"}, {"frequency_cm-1": 415, "symmetry": "B3 (∥ a)", "relative_intensity": 5, "raman_active": true, "kinetic_energy": "O 78%, Sc 19%"}, {"frequency_cm-1": 419, "symmetry": "B2 (∥ b)", "relative_intensity": 4, "raman_active": true, "kinetic_energy": "Sc 47%, O 45%"}, {"frequency_cm-1": 461, "symmetry": "B2 (∥ b)", "relative_intensity": 6, "raman_active": true, "kinetic_energy": "O 73%"}, {"frequency_cm-1": 462, "symmetry": "B1 (∥ c)", "relative_intensity": 4, "raman_active": true, "kinetic_energy": "O 98%"}, {"frequency_cm-1": 469, "symmetry": "A", "relative_intensity": null, "raman_active": true, "kinetic_energy": "O 94%"}, {"frequency_cm-1": 485, "symmetry": "B2 (∥ b)", "relative_intensity": 13, "raman_active": true, "kinetic_energy": "O 53%, V 33%"}, {"frequency_cm-1": 488, "symmetry": "A", "relative_intensity": null, "raman_active": true, "kinetic_energy": "O 96%"}, {"frequency_cm-1": 493, "symmetry": "B3 (∥ a)", "relative_intensity": 26, "raman_active": true, "kinetic_energy": "O 93%"}, {"frequency_cm-1": 499, "symmetry": "B3 (∥ a)", "relative_intensity": 0, "raman_active": true, "kinetic_energy": "O 74%"}, {"frequency_cm-1": 516, "symmetry": "B1 (∥ c)", "relative_intensity": 0, "raman_active": true, "kinetic_energy": "O 98%"}, {"frequency_cm-1": 522, "symmetry": "B2 (∥ b)", "relative_intensity": 0, "raman_active": true, "kinetic_energy": "O 77%, Sc 21%"}, {"frequency_cm-1": 546, "symmetry": "A", "relative_intensity": null, "raman_active": true, "kinetic_energy": "O 95%", "motion": "stretches V–O"}, {"frequency_cm-1": 549, "symmetry": "B1 (∥ c)", "relative_intensity": 18, "raman_active": true, "kinetic_energy": "O 91%"}, {"frequency_cm-1": 572, "symmetry": "B3 (∥ a)", "relative_intensity": 0, "raman_active": true, "kinetic_energy": "O 92%"}, {"frequency_cm-1": 589, "symmetry": "A", "relative_intensity": null, "raman_active": true, "kinetic_energy": "O 97%"}, {"frequency_cm-1": 619, "symmetry": "B2 (∥ b)", "relative_intensity": 0, "raman_active": true, "kinetic_energy": "O 69%, V 24%"}, {"frequency_cm-1": 634, "symmetry": "B3 (∥ a)", "relative_intensity": 0, "raman_active": true, "kinetic_energy": "O 97%"}, {"frequency_cm-1": 686, "symmetry": "B1 (∥ c)", "relative_intensity": 26, "raman_active": true, "kinetic_energy": "O 99%", "motion": "stretches V–O"}, {"frequency_cm-1": 722, "symmetry": "B3 (∥ a)", "relative_intensity": 28, "raman_active": true, "kinetic_energy": "O 89%", "motion": "stretches V–O"}, {"frequency_cm-1": 748, "symmetry": "B2 (∥ b)", "relative_intensity": 54, "raman_active": true, "kinetic_energy": "O 82%, V 17%", "motion": "stretches V–O"}, {"frequency_cm-1": 775, "symmetry": "B1 (∥ c)", "relative_intensity": 3, "raman_active": true, "kinetic_energy": "O 90%", "motion": "stretches V–O"}, {"frequency_cm-1": 824, "symmetry": "A", "relative_intensity": null, "raman_active": true, "kinetic_energy": "O 96%", "motion": "stretches V–O"}, {"frequency_cm-1": 899, "symmetry": "B3 (∥ a)", "relative_intensity": 3, "raman_active": true, "kinetic_energy": "O 99%", "motion": "stretches V–O"}]}}, "ground_state": {"method": "r²SCAN", "program": "dft", "energy_above_hull_meV_per_atom": 70, "magnetic_order": "none"}, "notes_on_the_results": {"notes": ["The second strongest line, at 291 cm⁻¹, is 98% as strong as the strongest, so a small error could make them change places. No line or strength counts as a value, since the structure is unstable.", "The Born charges, as means over directions and each element's atoms, are 4.02 for Sc, 7.08 for V and −2.74 for O. A line's dipole needn't follow from the mean Born charges, since their principal values run from −5.61 to −0.99 for O.", "An imaginary frequency means that in r²SCAN the crystal would distort along that vibration. Moving the atoms along the vibration at 145i cm⁻¹ would lower the space group to P2_1."]}, "run_times": {"this_property": ["r²SCAN DFPT Γ-point phonons, permittivity and Born charges with their ground state (22 atoms, 60 k-points, further k-points of its own for the field's response): 76 s on 16 vCPUs (AMD EPYC)."]}}